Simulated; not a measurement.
{"subject": "Segregation of N to the (20-21)[1-210] symmetric tilt boundary of Ru (hcp)", "series": ["Guests at the (20-21)[1-210] symmetric tilt boundary of Ru (hcp), in which the guest changes", "N at the grain boundaries of Ru (hcp), in which the boundary changes", "N at the (20-21)[1-210] symmetric tilt boundary of hcp metals, in which the host changes"], "method": "Plane-wave PAW r²SCAN, at a cutoff of 510 eV, with no spin–orbit coupling, zero-point energy or entropy. The periodic cell has 132 sites and one guest for every 0.72 nm² of the boundary, 8.1 Å from its images. Its size is fixed, and its second boundary, whose atoms are held, is 12.5 Å away. The learned potential PET-MAD proposed forms at the boundary from 63 starts. r²SCAN relaxed 7 of those forms, mostly the likeliest to be lowest. The perfect crystal, in a cell of 96 sites, was searched likewise. The starts had the guest both on sites and in holes, and an atom that it replaces goes to the perfect crystal. A guest beside a vacancy wasn't tried, and a large one may lie lower there. Relaxations ran to 0.015 eV/Å, looser than the program's default, on 5 k-points with a Gaussian smearing of 0.25 eV. Each energy is a single point on 33 k-points, at a smearing of 0.15 eV, with a search for lower electronic states, extrapolated to no smearing. In those the program solves a few k-points and interpolates to the rest, which isn't its default, and the search's trials take a coarser mesh. The other cells' meshes are about as dense. The other methods are such single points on r²SCAN's lowest structures, scaled to their own volume of Ru: PBEsol (480 eV, lengths × 0.9954) and RPBE (480 eV, lengths × 1.0116). Neighbours are an element's atoms up to 1.25 times as far as its nearest. A segregation energy is a form's energy less that of the guest's lowest form in the perfect crystal, so a negative one means that the boundary binds it. Whether the guest would dissolve or precipitate isn't tested.", "known_errors": "In our tests on 14 cases in metals, twice the area moved the lowest segregation energy by 0.04 eV on average (6% of the mean size, and at most 0.20 eV), and the change in the work of separation by 0.05 eV on average (5% of the mean size, and at most 0.39 eV). Harder searches on other potentials found a form over 0.05 eV lower, in the bulk or at the boundary, in none of 40 random cases, and on the faces in 1 of 40.", "lab_check": "This sort missed its lab check, of segregation energies in metals. Differences between guests' enthalpies in one metal were off by 0.43 eV, or 139% of their measured size. The median of three of our higher-energy boundaries stood for a polycrystal. Ours is the lowest site's energy at 0 K, while a measurement is made hot, and averages over many sites.", "clean_boundary": {"method": "r²SCAN", "crystal": "hcp", "disorientation_deg": 30.73, "energy_J_m2": 1.03, "excess_volume_A": 0.12, "work_of_separation_J_m2": 5.5, "roomiest_hole_radius_A": 2.03, "roomiest_hole_radius_in_the_bulk_A": 1.89, "repeat_in_coincidence_cells": 1, "found_by": "A search of 1,447 trials on interatomic potentials, ranked by the learned PET-MAD, varied the grains' slide, the boundary's number of atoms and its repeat, at the crystal's composition. r²SCAN relaxed the lowest candidates, and this is the lowest of those that ended soundly, or the simplest that ties with it."}, "in_the_perfect_crystal": [{"form": "interstitial", "r²SCAN": {"nearest_site_of_the_clean_cell_A": 1.89, "guest_to_neighbours_A": {"Ru": [2.0, 2.01, 2.01, 2.01, 2.01, 2.01]}, "guest_Voronoi_volume_A3": 8.1, "largest_move_of_the_host_A": 0.12, "guest_Bader_charge_e": -1.13}}, {"form": "interstitial", "r²SCAN": {"nearest_site_of_the_clean_cell_A": 1.5, "guest_to_neighbours_A": {"Ru": [1.84, 1.87, 1.87, 1.87]}, "guest_Voronoi_volume_A3": 9.5, "largest_move_of_the_host_A": 0.33, "guest_Bader_charge_e": -0.99, "above_the_lowest_eV": 0.19}}], "at_the_boundary": [{"form": "interstitial, on the plane", "such_places_per_nm2": 4.18, "r²SCAN": {"nearest_site_of_the_clean_cell_A": 1.94, "guest_to_neighbours_A": {"Ru": [2.03, 2.03, 2.03, 2.03, 2.07, 2.07]}, "guest_Voronoi_volume_A3": 9.3, "largest_move_of_the_host_A": 0.1, "guest_Bader_charge_e": -1.09, "segregation_energy_eV": -1.26}}, {"form": "interstitial, on the plane", "such_places_per_nm2": 4.18, "r²SCAN": {"nearest_site_of_the_clean_cell_A": 1.92, "guest_to_neighbours_A": {"Ru": [2.02, 2.02, 2.06, 2.06, 2.06, 2.06]}, "guest_Voronoi_volume_A3": 8.9, "largest_move_of_the_host_A": 0.11, "guest_Bader_charge_e": -1.09, "segregation_energy_eV": -1.22}}, {"form": "interstitial, 0.7 Å from the plane", "such_places_per_nm2": 8.37, "r²SCAN": {"nearest_site_of_the_clean_cell_A": 1.69, "guest_to_neighbours_A": {"Ru": [1.91, 1.94, 1.94, 2.09, 2.09]}, "guest_Voronoi_volume_A3": 9.4, "largest_move_of_the_host_A": 0.22, "guest_Bader_charge_e": -1.04, "segregation_energy_eV": -1.02}}, {"form": "interstitial, on the plane", "such_places_per_nm2": 4.18, "r²SCAN": {"nearest_site_of_the_clean_cell_A": 1.97, "guest_to_neighbours_A": {"Ru": [2.05, 2.05, 2.05, 2.05, 2.08, 2.08]}, "guest_Voronoi_volume_A3": 8.7, "largest_move_of_the_host_A": 0.11, "guest_Bader_charge_e": -1.09, "segregation_energy_eV": -1.0}}, {"form": "interstitial, 1.0 Å from the plane", "such_places_per_nm2": 8.37, "r²SCAN": {"nearest_site_of_the_clean_cell_A": 1.76, "guest_to_neighbours_A": {"Ru": [1.94, 1.94, 1.97, 2.05, 2.17, 2.18]}, "guest_Voronoi_volume_A3": 8.6, "largest_move_of_the_host_A": 0.19, "guest_Bader_charge_e": -1.09, "segregation_energy_eV": -0.48}}, {"form": "interstitial, 3.4 Å from the plane", "such_places_per_nm2": 8.37, "r²SCAN": {"nearest_site_of_the_clean_cell_A": 1.84, "guest_to_neighbours_A": {"Ru": [1.99, 1.99, 1.99, 2.01, 2.04, 2.05]}, "guest_Voronoi_volume_A3": 8.2, "largest_move_of_the_host_A": 0.16, "guest_Bader_charge_e": -1.13, "segregation_energy_eV": -0.13}}], "lowest_form": {"segregation_energy_eV": {"r²SCAN": -1.26, "PBEsol": -1.32, "RPBE": -1.16}, "agreement": "The methods agree on the sign. In r²SCAN, PBEsol and RPBE the boundary binds the guest. They span 0.16 eV, or 12% of the largest."}, "cohesion": {"method": "The cell is parted at the weakest cut that was found for the clean boundary (others may be as weak) by 13 Å of vacuum, with a dipole correction, and relaxed. The change in the work of separation is the guest's energy on the faces less that in its lowest form at the boundary (Rice and Wang's measure), so a positive one strengthens it and a negative one embrittles it. This is ideal brittle parting, with no plasticity, and it matters only as far as the guest gathers there. r²SCAN relaxed 3 of the potential's forms on the faces.", "lab_check": "This sort passed its lab check, of the sign of a guest's effect on cohesion in metals. Most of those measurements are loose, and the size of the change is unchecked.", "doubts": ["Some of these results are doubtful; see the notes after them."], "with_the_guest_in_its_lowest_form_on_or_just_under_either_face": {"form": "added, 0.2 Å beyond the outermost plane of a face", "r²SCAN": {"guest_to_neighbours_A": {"Ru": [1.98, 1.98, 2.14, 2.15]}, "largest_move_of_the_host_A": 0.07, "guest_Bader_charge_e": -1.0, "change_in_work_function_eV": 0.02, "segregation_energy_eV": -2.91}, "change_in_work_of_separation_eV_per_guest": {"r²SCAN": -1.65, "PBEsol": -1.6, "RPBE": -1.62}, "at_this_coverage": {"r²SCAN": {"J_m2": -0.37, "percent_of_the_clean_work": -6.7}}, "agreement": "The methods agree on the sign. In r²SCAN, PBEsol and RPBE it lowers the work of separation of the boundary. They span 0.05 eV, or 3% of the largest."}, "with_the_guest_left_where_that_cut_finds_it": {"form": "added, 1.1 Å beyond the outermost plane of a face", "r²SCAN": {"guest_to_neighbours_A": {"Ru": [1.89, 1.89, 1.97]}, "largest_move_of_the_host_A": 0.12, "guest_Bader_charge_e": -0.9, "change_in_work_function_eV": 0.2, "segregation_energy_eV": -2.8}, "change_in_work_of_separation_eV_per_guest": {"r²SCAN": -1.54, "PBEsol": -1.45, "RPBE": -1.61}, "at_this_coverage": {"r²SCAN": {"J_m2": -0.34, "percent_of_the_clean_work": -6.3}}, "agreement": "The methods agree on the sign. In r²SCAN, PBEsol and RPBE it lowers the work of this parting, which isn't the easiest. They span 0.16 eV, or 10% of the largest."}, "notes_on_the_results": {"doubts": ["In r²SCAN, on the faces, the cell without the guest is magnetic, which may be an artefact."]}}, "structure": {"about": "The lowest form at the boundary, relaxed in r²SCAN, in Å, from the guest outwards. The boundary is normal to z.", "cell": [[8.112, 0.0, 0.0], [-4.056, 8.84, 0.0], [0.0, 0.0, 25.071]], "atoms": "N 0.00 0.00 0.00; Ru 1.40 0.76 1.26; Ru 1.40 0.76 -1.26; Ru -1.40 0.76 -1.26; Ru -1.41 0.76 1.26; Ru 0.00 -1.55 1.37; Ru 0.00 -1.55 -1.38; Ru 2.72 -1.52 1.34; Ru 2.72 -1.52 -1.34; Ru -2.73 -1.52 1.34; Ru -2.73 -1.52 -1.34; Ru 0.00 0.14 3.42; Ru 0.00 0.14 -3.43; Ru 1.35 3.17 0.00; Ru -1.36 3.17 0.00; Ru 0.00 2.63 2.41; Ru 0.00 2.63 -2.41; Ru 1.37 -3.39 0.00; Ru -1.37 -3.39 0.00; Ru -4.06 0.74 -1.19; Ru -4.06 0.74 1.19; Ru 1.35 -2.14 3.53; Ru 1.35 -2.14 -3.53; Ru -1.36 -2.14 3.53; Ru -1.35 -2.14 -3.53; Ru 2.71 0.14 3.40; Ru -2.71 0.14 3.40; Ru -2.71 0.14 -3.40; Ru 2.71 0.14 -3.40; Ru 2.71 2.62 2.39; Ru 2.71 2.62 -2.40; Ru -2.71 2.62 -2.39; Ru -2.71 2.62 2.39; Ru 0.00 -4.00 2.22; Ru 0.00 -4.00 -2.22; Ru -4.06 3.20 0.00; Ru 1.35 1.99 4.68; Ru -1.36 1.99 4.68; Ru 1.35 1.99 -4.68; Ru -1.36 1.99 -4.68; Ru 4.06 -3.40 0.00; Ru 2.70 -4.00 2.21; Ru 2.70 -4.00 -2.22; Ru 4.05 -2.15 3.54; Ru 4.05 -2.15 -3.54; Ru -1.35 -0.50 5.64; Ru 1.36 -0.50 5.64; Ru -1.35 -0.50 -5.64; Ru 1.36 -0.50 -5.64; Ru 0.00 4.24 4.51; Ru 0.00 4.24 -4.51; Ru 0.00 -2.76 5.81; Ru 0.00 -2.76 -5.82; Ru -4.06 1.99 4.68; Ru -4.06 1.99 -4.68; Ru -2.70 4.24 -4.50; Ru -2.70 4.24 4.49; Ru 4.06 -0.50 5.65; Ru 4.06 -0.50 -5.65; Ru 2.70 -2.76 5.82; Ru 2.70 -2.76 -5.82; Ru -2.71 -2.76 5.82; Ru -2.71 -2.76 -5.82; Ru 0.00 1.36 6.93; Ru 0.00 1.36 -6.93; Ru 5.41 -4.00 2.21; Ru 5.41 -4.00 -2.21; Ru 2.70 1.36 6.93; Ru -2.71 1.36 6.93; Ru 2.70 1.36 -6.93; Ru -2.71 1.36 -6.93; Ru 1.35 3.62 6.74; Ru -1.35 3.62 6.74; Ru -1.35 3.62 -6.74; Ru 1.36 3.62 -6.74; Ru 0.00 -1.12 7.88; Ru 0.00 -1.12 -7.88; Ru -5.41 4.24 -4.50; Ru -5.41 4.24 4.49; Ru -2.70 -1.12 7.89; Ru 2.70 -1.12 7.89; Ru -2.70 -1.12 -7.89; Ru 2.70 -1.12 -7.89; Ru -4.06 3.62 6.74; Ru -4.05 3.63 -6.74; Ru 1.35 -3.37 8.06; Ru -1.35 -3.37 8.06; Ru -1.35 -3.37 -8.06; Ru 1.35 -3.37 -8.06; Ru -1.35 0.73 9.15; Ru 1.35 0.73 9.15; Ru -1.35 0.73 -9.16; Ru 1.35 0.73 -9.16; Ru 0.00 3.01 9.02; Ru 0.00 3.01 -9.02; Ru 4.05 -3.38 8.06; Ru 4.05 -3.37 -8.06; Ru -2.71 3.01 9.02; Ru -2.70 3.01 -9.02; Ru -4.06 0.73 9.15; Ru -4.06 0.73 -9.16; Ru 1.35 -1.74 10.17; Ru -1.35 -1.74 10.17; Ru -1.35 -1.74 -10.18; Ru 1.35 -1.74 -10.18; Ru -5.41 3.01 9.02; Ru -5.41 3.01 -9.02; Ru 0.00 -3.98 10.33; Ru 0.00 -3.98 -10.34; Ru 4.06 -1.74 10.17; Ru 4.06 -1.74 -10.18; Ru 0.00 0.13 11.36; Ru 0.00 0.13 -11.36; Ru 2.70 -3.98 10.33; Ru 2.70 -3.98 -10.34; Ru -1.35 2.37 11.20; Ru 1.35 2.37 11.20; Ru -1.35 2.37 -11.21; Ru 1.35 2.37 -11.21; Ru -2.70 0.13 11.36; Ru 2.70 0.13 11.36; Ru -2.70 0.13 -11.36; Ru 2.70 0.13 -11.36; Ru -4.06 2.37 11.20; Ru -4.06 2.37 -11.21; Ru 5.41 -3.98 10.33; Ru 5.41 -3.98 -10.34; Ru 0.00 -2.34 12.53; Ru -2.70 -2.34 12.53; Ru 2.70 -2.34 12.53; Ru 0.00 4.24 12.53; Ru -2.70 4.24 12.53; Ru -5.41 4.24 12.53"}, "run_times": ["relaxations with the learned potential PET-MAD, which propose the guest's sites, 3 runs (96 to 132 atoms): 95 to 255 s each on 16 vCPUs (AMD EPYC).", "r²SCAN relaxation, 14 runs (96 to 133 atoms): 80 to 757 s each on 8 vCPUs (AMD EPYC, Intel Xeon).", "r²SCAN single point, with a search for lower electronic states, in the DFT code, 3 runs (96 to 97 atoms): 664 to 996 s each on 8 vCPUs (AMD EPYC).", "PBEsol stresses of the perfect crystal, for its lattice, in the DFT code (2 atoms): 13 s on 16 vCPUs (AMD EPYC).", "PBEsol single point, with a search for lower electronic states, in the DFT code, 2 runs (96 to 97 atoms): 510 to 578 s each on 8 vCPUs (AMD EPYC).", "RPBE stresses of the perfect crystal, for its lattice, in the DFT code (2 atoms): 13 s on 16 vCPUs (AMD EPYC).", "RPBE single point, with a search for lower electronic states, in the DFT code, 2 runs (96 to 97 atoms): 440 to 588 s each on 8 vCPUs (AMD EPYC).", "r²SCAN single point, with a search for lower electronic states, in the DFT code, 7 runs (132 to 133 atoms): 1,132 to 1,402 s each on 16 vCPUs (AMD EPYC).", "PBEsol single point, with a search for lower electronic states, in the DFT code, 5 runs (132 to 133 atoms): 23 to 44 s each on one H200.", "RPBE single point, with a search for lower electronic states, in the DFT code, 5 runs (132 to 133 atoms): 24 to 48 s each on one H200.", "r²SCAN relaxation, 5 runs (132 to 133 atoms): 15 to 31 s each on one H200.", "r²SCAN single point, with a search for lower electronic states, in the DFT code, 3 runs (132 to 133 atoms): 130 to 293 s each on one H200."]}